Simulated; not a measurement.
{"formula": "RbF4", "space_group": "P1", "property": "elastic stiffness", "method": {"name": "r²SCAN, from the stresses under strains of about 1% with the atoms relaxed, at 0 K", "program": "dft", "known_error": "In our tests of r²SCAN on semiconductors and insulators without moments, the bulk modulus was typically 6% from the measured one (167 crystals), and the shear modulus 4%, mostly too high (57)."}, "notes": ["The constants are the independent ones, in Voigt's notation, with x along a and y in the plane of a and b.", "The first three moduli are a polycrystal's, as Hill's means of Reuss's and Voigt's bounds, and they give the sound speeds and the Debye temperature. The hydrostatic bulk modulus is a single crystal's, in the limit of zero pressure. The minimum conductivity is Cahill's estimate of what vibrations alone would carry in the same solid fully disordered, at high temperature, and isn't the crystal's.", "An elastically stable crystal can still have unstable vibrations.", "The remaining notes are on the crystal's structure and ground state.", "DFT overbinds the F₃⁻ ion. In our test of the free ion, F⁻ and F₂ bind by 1.03 eV in CCSD(T), but by 1.76 in r²SCAN and 1.24 in HSE06. So a crystal that holds it can seem more stable than it is, by about that difference for each ion. In our tests on three salts of Br₃⁻ and I₃⁻, which are measured from the solid halogens, r²SCAN and HSE06 differed by under 0.1 eV, against 0.6 to 0.7 for those of F₃⁻.", "The gap of a halide in r²SCAN is typically 25 to 35% too narrow, by our tests."], "caution": "Some of these results are doubtful; see the notes after them.", "values": {"bulk_modulus_GPa": 14.8, "shear_modulus_GPa": 5.6, "young_modulus_GPa": 14.8, "poisson_ratio": 0.33, "elastically_stable": true, "elastic_constants_GPa": {"C11": 21.1, "C12": 11.0, "C13": 12.9, "C22": 23.0, "C23": 11.2, "C33": 22.1, "C44": 5.6, "C55": 9.8, "C66": 7.9, "C14": 0.0, "C15": -2.8, "C16": 1.4, "C24": -1.7, "C25": -2.9, "C26": -3.8, "C34": -0.7, "C35": -1.4, "C36": 3.7, "C45": 3.5, "C46": -0.4, "C56": 2.0}, "density_g_per_cm3": 2.98, "hydrostatic_bulk_modulus_GPa": 14.4, "bulk_modulus_bounds_GPa": [14.4, 15.2], "shear_modulus_bounds_GPa": [4.4, 6.7], "universal_anisotropy_index": 2.8, "bulk_over_shear_modulus": 2.67, "young_moduli_along_x_y_z_GPa": [11.5, 11.1, 10.5], "linear_compressibilities_along_x_y_z_per_TPa": [26.6, 20.3, 22.5], "longitudinal_sound_speed_km_per_s": 2.73, "transverse_sound_speed_km_per_s": 1.36, "mean_sound_speed_km_per_s": 1.53, "debye_temperature_K": 174, "minimum_lattice_thermal_conductivity_W_per_m_K": 0.44}, "structure": {"cell": {"a": 4.538, "b": 5.398, "c": 7.608, "alpha": 89.14, "beta": 86.66, "gamma": 75.08}, "sites": [["Rb", "1a", 0, 0, 0], ["Rb", "1a", 0.4532, 0.6366, 0.4829], ["F", "1a", 0.2203, 0.2972, 0.7153], ["F", "1a", 0.2209, 0.3146, 0.2434], ["F", "1a", 0.4744, 0.0157, 0.2236], ["F", "1a", 0.5254, 0.0738, 0.7002], ["F", "1a", 0.5042, 0.4926, 1.0114], ["F", "1a", 0.6677, 0.6119, 0.8736], ["F", "1a", 0.878, 0.7997, 0.6841], ["F", "1a", 0.9746, 0.6117, 0.2584]], "relaxed_in": "r²SCAN", "starting_structure": "a guess, made by putting other elements into another crystal's structure, and relaxing or resizing it with learned potentials"}, "ground_state": {"method": "r²SCAN", "program": "dft", "energy_above_hull_meV_per_atom": 12, "magnetic_order": "none"}, "notes_on_the_results": {"notes": ["The crystal is so anisotropic that its polycrystal's shear modulus, and what follows from that, is only a rough guide."]}, "run_times": {"this_property": ["r²SCAN relaxation in a fixed cell for the elastic constants, 13 runs (10 atoms, 112 k-points): from 13 s (5 steps) to 39 s (6 steps) on 16 vCPUs (Intel Xeon), summing to 5.3 min."]}}